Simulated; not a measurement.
{"property": "segregation of a dopant, solute or vacancy to a planar fault", "host": "Ir", "host_structure": "fcc", "fault": "intrinsic stacking fault on (1 1 1)", "guest": "interstitial B", "series": ["Interstitials at the intrinsic stacking fault on (1 1 1) in fcc Ir"], "definition": "A segregation energy is that of the cell with the guest at a site, less that with it at the reference, 11.1 Å from the fault's middle. A negative one means that the fault binds the guest.", "method": "r²SCAN, with plane waves and PAW, in a fixed periodic cell of 132 sites, in which the faults lie 24 Å apart and the guest 9.4 Å from its images. The learned potential PET-MAD, which knows no charge, relaxed 11 starts, in the empty spheres near the fault and far from it. r²SCAN relaxed every atom from 4 starts, among them the potential's lowest forms, keeping each start's symmetry. The plane waves faded out smoothly about a cutoff of 570 eV, with Gaussian smearing of 0.2 eV, and energies are taken to zero width. It was relaxed on 4×4×1 k-points, and its energy is on 7×7×2. The DFT code's search for lower electronic states ran on each final structure, on the coarser mesh, and included magnetic ones. PBEsol and RPBE repeated the main sites as single points on r²SCAN's structures, at 330 and 330 eV. The structures were scaled by 0.996 for PBEsol and 1.011 for RPBE, which brings the pure host to that functional's own volume. There is no spin–orbit coupling, and no vibration or temperature. Neighbours are listed out to 3.32 Å, or to 1.22 times the nearest one's distance if that is more.", "known_errors": "These segregation energies haven't been checked against measurements. Wider or longer cells, or denser k-meshes, moved the energies of ten substitutional solutes in nonmagnetic elemental metals by 0.005 eV (5%) on average, and at most by 0.02. Larger cells weren't tried in compounds. A search with three times the starts and no symmetry changed one of 13 cases drawn at random, none of them an interstitial, by over 0.01 eV. That was Ni in TiN, by 0.06, which can leave its site in several directions. A metal's expansion is an estimate, corrected by the finer mesh's stress and a guessed stiffness, and can differ by 0.05 Å from its relaxed structure's.", "segregation_energy_on_the_lowest_site_found_in_the_fault's_own_layers_eV": {"r2SCAN": 0.248, "PBEsol": 0.26, "RPBE": 0.242}, "agreement": "The methods agree on the sign. They span 0.018, or 7% of their mean size.", "lowest_site_near_the_fault": {"height_ang": 4.43, "segregation_energy_eV": {"r2SCAN": 0.029, "PBEsol": 0.022, "RPBE": 0.023}}, "sites": [{"height_ang": 0.0, "segregation_energy_eV": {"r2SCAN": 0.441}, "r2SCAN": {"neighbours_ang": "6 Ir at 2.056", "bader_charge_e": 0.28, "segregation_on_the_coarser_mesh_eV": 0.424}}, {"height_ang": 2.27, "segregation_energy_eV": {"r2SCAN": 0.248, "PBEsol": 0.26, "RPBE": 0.242}, "r2SCAN": {"neighbours_ang": "3 Ir at 2.043, 3 Ir at 2.065", "bader_charge_e": 0.34, "segregation_on_the_coarser_mesh_eV": 0.248}}, {"height_ang": 4.43, "segregation_energy_eV": {"r2SCAN": 0.029, "PBEsol": 0.022, "RPBE": 0.023}, "r2SCAN": {"neighbours_ang": "6 Ir at 2.055", "bader_charge_e": 0.38, "segregation_on_the_coarser_mesh_eV": -0.005}}, {"height_ang": -11.1, "role": "the reference", "stands_at_eV": 0.0, "r2SCAN": {"neighbours_ang": "6 Ir at 2.055", "bader_charge_e": 0.39}}], "relaxation_volume_at_the_reference_from_the_cell's_pressure_r2SCAN_ang3": 8.7, "clean_fault_r2SCAN": {"energy_mJ_per_m2": 437, "expansion_along_the_normal_ang": 0.01, "volume_for_each_site_ang3": 14.22}, "perfect_crystal_r2SCAN": {"space_group": "Fm-3m (225)", "unstrained_cell_to_which_the_indices_refer": {"a_ang": 3.845, "b_ang": 3.845, "c_ang": 3.845, "alpha": 90.0, "beta": 90.0, "gamma": 90.0}, "bulk_modulus_at_fixed_shape_and_sites_GPa": 377}, "structures_r2SCAN": {"about": "The atoms are those nearest the guest, in Å from it, with z along the fault's normal.", "cell_ang": [[8.157, -4.709, 0.0], [0.0, 9.419, 0.0], [0.0, 0.0, 24.431]], "at_a_height_of_2.27_ang": ["B 0.000 0.000 0.000", "Ir 1.455 0.840 1.163", "Ir 0.000 -1.680 1.163", "Ir -1.455 0.840 1.163", "Ir -1.442 -0.833 -1.220", "Ir 1.442 -0.833 -1.220", "Ir 0.000 1.665 -1.220", "Ir 0.000 0.000 3.328", "Ir -2.740 -1.582 1.086", "Ir 2.740 -1.582 1.086", "Ir 0.000 3.164 1.086", "Ir 2.737 1.580 -1.151", "Ir 0.000 -3.160 -1.151", "Ir -2.737 1.580 -1.151", "Ir 1.362 0.786 -3.417", "Ir 0.000 -1.573 -3.417", "Ir -1.362 0.786 -3.417", "Ir 1.356 2.365 3.313", "Ir 2.726 -0.008 3.313", "Ir -1.370 -2.357 3.313", "Ir 1.370 -2.357 3.313", "Ir -2.726 -0.008 3.313", "Ir -1.356 2.365 3.313", "Ir 1.373 -3.931 1.077", "Ir -2.718 3.155 1.077", "Ir 2.719 -3.143 -1.150", "Ir -1.362 3.926 -1.150", "Ir -2.742 -1.583 -3.447", "Ir 2.742 -1.583 -3.447", "Ir 0.000 3.167 -3.447"], "at_the_reference": ["B 0.000 0.000 0.000", "Ir -1.449 -0.837 -1.193", "Ir 1.449 0.837 1.193", "Ir 0.000 1.674 -1.193", "Ir 1.449 -0.837 -1.193", "Ir 0.000 -1.673 1.193", "Ir -1.449 0.837 1.193", "Ir -2.737 -1.580 1.122", "Ir 2.737 -1.580 1.122", "Ir 0.000 3.160 1.122", "Ir 2.737 1.580 -1.124", "Ir 0.000 -3.161 -1.124", "Ir -2.737 1.580 -1.124", "Ir 0.000 0.000 3.373", "Ir 0.000 0.000 -3.374", "Ir -1.372 3.930 -1.115", "Ir 1.371 -3.931 1.113", "Ir 2.718 -3.153 -1.115", "Ir -2.718 3.153 1.113", "Ir 1.357 2.364 3.354", "Ir 2.726 -0.007 3.354", "Ir -1.369 -2.358 3.354", "Ir 1.369 -2.358 3.354", "Ir -2.726 -0.007 3.354", "Ir -1.357 2.364 3.354", "Ir 1.369 2.357 -3.355", "Ir 2.726 0.007 -3.355", "Ir -1.357 -2.364 -3.355", "Ir 1.357 -2.364 -3.355", "Ir -2.726 0.007 -3.355"]}, "run_times": ["r²SCAN relaxation of the perfect crystal, in the DFT code (1 atoms): 14 s on 8 vCPUs (AMD EPYC).", "r²SCAN relaxation of a fault, with single points of it and of the perfect crystal, in the DFT code, in which at least one calculation stopped for want of memory (11 atoms): 489 s on 16 vCPUs (AMD EPYC).", "a search of a guest's sites and forms on the learned potential PET-MAD (132 atoms): 63 s on 16 vCPUs (AMD EPYC).", "r²SCAN runs of the wide cell without a guest, in the DFT code, 2 runs (132 atoms): 178 to 470 s each on 16 vCPUs (AMD EPYC).", "r²SCAN relaxation and single point of a guest at one site, in the DFT code, 4 runs (133 atoms): 1,643 to 3,043 s each on 16 vCPUs (AMD EPYC, Intel Xeon).", "PBEsol search for the perfect crystal's volume, in the DFT code (1 atoms): 5 s on 8 vCPUs (AMD EPYC).", "PBEsol single points on r²SCAN's structures, in the DFT code, 3 runs (133 atoms): 839 to 870 s each on 16 vCPUs (AMD EPYC).", "RPBE search for the perfect crystal's volume, in the DFT code (1 atoms): 4 s on 8 vCPUs (AMD EPYC).", "RPBE single points on r²SCAN's structures, in the DFT code, 3 runs (133 atoms): 730 to 923 s each on 16 vCPUs (AMD EPYC)."]}